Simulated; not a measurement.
{"formula": "Rb2PbNb2O7", "space_group": "Imm2", "property": "orbital make-up of the electronic states", "method": {"name": "r²SCAN, with Löwdin's projections of the states", "program": "our DFT code", "known_error": "In our tests on 61 crystals, our DFT code and VASP agreed within 0.05 eV on a centre and 1 point on a share nine times in ten, but another choice of orbitals often changes a share by 10 to 60% of itself, and typically moves a centre by 0.1 eV, or by 0.3 for an early metal's d and 0.7 for a metal's p."}, "notes": ["Our DFT code projects the states on free atoms' orbitals, made orthogonal by Löwdin's method, and our own script averages over energy, so counts and shares are approximate.", "A shell's centre is the mean energy of the middle 80% of its filled states, over all its element's atoms, and its marks are the means around their 10% and 90% points. Its count includes its share of the bonds, so a formally empty shell has one too.", "What a shell has below the lowest energy that is counted, as in the 2s bands of N, O and F, is left out, so its count can be short.", "Energies are from the valence-band top, and states are counted down to −12 eV, or −17 for Rb 4p and Pb 6s. A shell may have gaps between its marks, so its centre is a mean and needn't be a level. Weight in a distant band can pull a mark far out, and the centre too.", "The shares of the highest filled and the lowest empty state are means over any states that are degenerate with them. Those within 0.3 eV can differ, since a flatter band nearby can outweigh that state.", "The rest of the states lies in shells that aren't named, such as most elements' outer s, or in no orbital, as between the atoms. Most metals' empty p shells aren't projected on, so their neighbours' counts and shares take in part of that weight.", "These states are calculated without spin–orbit coupling, which would split Pb 6p and Rb 4p.", "The remaining notes are on the crystal's structure and ground state.", "In a wide-gap oxide of Ti, V, Nb, Ta, Mo or W, the gap in r²SCAN is typically 0 to 15% below the measured edge of absorption, by our tests."], "values": {"filled_shells": {"Rb 4p": {"electrons_per_atom": 6.0, "centre_eV": -9.42, "lower_mark_eV": -9.7, "upper_mark_eV": -9.2}, "Pb 6s": {"electrons_per_atom": 1.8, "centre_eV": -5.0, "lower_mark_eV": -7.0, "upper_mark_eV": -0.4}, "Pb 6p": {"electrons_per_atom": 0.9, "centre_eV": -2.89, "lower_mark_eV": -4.7, "upper_mark_eV": -0.8}, "Nb 4d": {"electrons_per_atom": 2.6, "centre_eV": -3.56, "lower_mark_eV": -5.3, "upper_mark_eV": -2.1}, "O 2p": {"electrons_per_atom": 4.9, "centre_eV": -2.21, "lower_mark_eV": -4.4, "upper_mark_eV": -0.7}}, "shares_within_0.3_eV_of_the_valence_band_top_percent": {"O 2p": 80, "Pb 6s": 14, "Pb 6p": 3, "Nb 4d": 1, "the rest": 2}, "shares_within_0.3_eV_of_the_conduction_band_bottom_percent": {"Nb 4d": 80, "O 2p": 16, "Pb 6p": 1, "the rest": 3}, "shares_of_the_highest_filled_state_percent": {"O 2p": 73, "Pb 6s": 22, "Pb 6p": 2, "Nb 4d": 1, "the rest": 2}, "shares_of_the_lowest_empty_state_percent": {"Nb 4d": 81, "O 2p": 17, "Pb 6p": 1, "the rest": 1}}, "structure": {"cell": {"a": 3.994, "b": 22.369, "c": 4.177}, "sites": [["Rb", "4d", 0, 0.1915, 0], ["Pb", "2a", 0, 0, 0.08], ["Nb", "4d", 0, 0.4055, 0.0221], ["O", "2b", 0, 0.5, 0.9311], ["O", "4d", 0, 0.0861, 0.4599], ["O", "4d", 0, 0.3239, 0.9789], ["O", "4d", 0, 0.4104, 0.4656]], "relaxed_in": "r²SCAN", "starting_structure": "a guess, made by putting other elements into another crystal's structure, and relaxing or resizing it with learned potentials"}, "ground_state": {"method": "r²SCAN", "program": "our DFT code", "energy_above_hull_meV_per_atom": 0, "magnetic_order": "none"}, "notes_on_the_results": {"notes": ["The highest energy at which Rb 4p holds most of the states is −9.15 eV, and the next band begins 2.00 eV above that.", "The remaining notes are on the crystal's structure and ground state.", "The crystal's relaxation began in space group Cm with 12 atoms in the primitive cell, and ended within 0.03 Å of the higher symmetry of space group Imm2."]}, "run_times": {"this_property": ["Our DFT code, r²SCAN single point with density of states (12 atoms, 7×7×7 k-mesh, 14×14×14 k-mesh for the density of states): 48 s on 16 vCPUs (AMD EPYC)."]}}